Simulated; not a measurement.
{"formula": "Nb9Ni4Si", "space_group": "I4/mcm", "property": "Bader charges", "method": {"name": "r²SCAN, with Bader's analysis of the density", "program": "our DFT code", "known_error": "In our tests on over 100 crystals, our DFT code's and VASP's mean charges of an element differed by 0.01 e in the median, and by about 0.3 e at most, in perchlorates, where our DFT code's match a calculation with all the electrons."}, "notes": ["Sites are numbered by element in the order of the structure's list, and are given only where an element's atoms differ by 0.05 e or more.", "A Bader charge is not an oxidation state: in a salt it's usually smaller, and in an alloy it also counts how the atoms share the space.", "Our own script averages the atoms' charges, and gives any maximum of the density on a bond between two like atoms of a non-metal or metalloid to those atoms.", "Electrons between the atoms, as in an electride, count as an atom's unless the density has a maximum there."], "values": {"mean_charges_e": {"Nb": 0.54, "Ni": -0.93, "Si": -1.13}, "charges_of_unlike_sites_e": {"Nb1": 0.52, "Nb2": 0.48, "Nb3": 0.6, "Ni1": -0.82, "Ni2": -1.04}, "mean_basin_volumes_Å3": {"Nb": 15.6, "Ni": 14.4, "Si": 16.6}}, "structure": {"cell": {"a": 13.101, "c": 5.014}, "sites": [["Nb", "4b", 0, 0.5, 0.25], ["Nb", "16k", 0.0701, 0.2934, 0], ["Nb", "16k", 0.0831, 0.8381, 0], ["Ni", "8e", 0.25, 0.25, 0.25], ["Ni", "8h", 0.131, 0.631, 0], ["Si", "4a", 0, 0, 0.25]], "relaxed_in": "r²SCAN", "starting_structure": "a guess, made by putting other elements into another crystal's structure, and relaxing or resizing it with learned potentials"}, "ground_state": {"method": "r²SCAN", "program": "our DFT code", "energy_above_hull_meV_per_atom": 29, "magnetic_order": "none"}, "run_times": {"this_property": ["Our DFT code, r²SCAN single point with Bader charges (28 atoms, 320 k-points): 52 s on 16 vCPUs (Intel Xeon)."]}}